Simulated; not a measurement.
{"material": "I4/mcm CuAl₂(101) on Pnma SrTa₂O₆(101)", "family": "metals on semiconductors and insulators", "design": {"substrate": "SrTa2O6", "film": "CuAl2", "fit": 1}, "method": "One abrupt interface between two stoichiometric slabs in vacuum, at 0 K, with the film strained to the substrate. Indices are on the axes of each space group's standard setting. Each crystal was relaxed beforehand in r²SCAN+rVV10 in VASP. The learned potential PET-MAD ranked its faces and endings, and with D3 chose the arrangement, and but for magnetic metals and some other magnets set the film's thinning and inner displacements and each slab's far face, which DFT holds as they are. r²SCAN+rVV10 in our DFT code (PAW, 480 eV, dipole correction) relaxed up to 6 Å on each side of the interface, and the same atoms of each slab alone, for up to three pairs of endings. The values are those of the pair with the highest work of separation less the cost of its two cuts, which is the potential's less what the bare slabs gain in DFT. Band edges are those of the unstrained bulk crystals in HSE06, plus any spin–orbit shift from r²SCAN in VASP, lined up by the atoms' potentials in each slab's middle, and followed to the interface along any field there.", "check_against_measurements": {"summary": "The barriers were compared with published measurements on 249 pairs, whatever face was measured and with a pair's two barriers related by its measured gap, and were 0.45 eV off for electrons and 0.53 for holes (root mean square), with the largest misses on wide gaps. Their differences between two substrates under one metal beat predicting none, though for electrons only narrowly without the gaps of over 5 eV, but those between two metals on one substrate didn't: they were 0.44 eV off against 0.38, though 70% of those measured at 0.2 eV or more had the right sign. The works were compared with those of 62 pairs, mostly from liquid drops on ceramics or glass and then raised by 28% (the median by which the solid metals' calculated surface energies exceed their liquids' measured surface tensions), and were 0.76 J/m² too high on average, most of all on nitrides, SiC and diamond, and their differences were worse than predicting none (1.04 against 0.54 J/m²). The dipole is unchecked. Where two metals' barriers were calculated to differ by 0.65 eV or more, the measured difference was typically a third of that, so a ranking of metals is the calculation's, and may not hold in real contacts. The 25 electron barriers that were calculated at 0.6 eV or less, with 1.5 eV or more for holes, were 0.5 eV too low on average. About a fifth of the library was added after this comparison: most of its magnets, ordered alloys and semimetals, every crystal of over 24 atoms, and those with Pr, Nd or a noble gas. Eleven electron barriers with those metals, seven of them Cr's, were then 0.77 eV off, or 0.43 without Cr on BN, which was 2.2 eV too low. Three more were stopped unfinished.", "properties": {"electron barrier": {"bar": "missed, with an error in a change of substrate of 0.63 eV, against a bar of 0.40 and 1.31 for predicting no change", "least_change_taken_as_resolved": "0.65 eV"}, "hole barrier": {"bar": "missed, with an error in a change of substrate of 0.80 eV, against a bar of 0.40 and 1.71 for predicting no change", "least_change_taken_as_resolved": "0.8 eV"}}, "failed": {"a barrier's change between two metals on one substrate": "an error of 0.44 eV, against a bar of 0.40 and 0.38 for predicting no change", "work of separation": "an error in a change of 1.04 J/m², against a bar of 0.45 and 0.54 for predicting no change"}}, "known_limit": "Against measurements of liquid metals on crystals with a gap, this method's works of separation did worse than predicting no change. They are those of ideal, clean faces, and can be many times the measured ones, above all on diamond, SiC and nitrides.", "warnings": ["Only those faces of SrTa₂O₆ that have small cells were tried, so it may have one of lower energy.", "Nothing tests how far the two crystals would react in time, or whether this interface could be grown. Other faces, endings or oxygen contents can give very different values."], "caution": "Some of these results are doubtful; see the notes after them.", "substrate": {"formula": "SrTa2O6", "space_group": "Pnma", "lattice_lengths_A": [11.004, 7.622, 5.608], "face": "(101)", "cells_in_the_ending": 1, "outer_planes_before_relaxing": "Sr, SrO₂ at 0.4 Å, O₃ at 1.2 Å, Ta₂O₅ at 1.6 Å (the cut goes through a plane of Sr₂, and leaves it partly filled, with Sr)", "on_the_relaxed_bare_face": "each element's outermost atom lies at a depth of 0.0 Å for Sr, 0.0 Å for O and 1.3 Å for Ta", "hse06_gap_eV": 4.8, "r2scan_rvv10_gap_without_spin_orbit_coupling_eV": 3.81, "spin_orbit_coupling_included": true, "bare_ionisation_energy_eV": 6.3, "bare_electron_affinity_eV": 1.49}, "film": {"formula": "CuAl2", "space_group": "I4/mcm", "lattice_lengths_A": [5.99, 5.99, 4.791], "face": "(101)", "cells_in_the_ending": 1, "outer_planes_before_relaxing": "Al, Cu at 0.3 Å, Al at 0.7 Å, Al at 1.9 Å", "on_the_relaxed_bare_face": "each element's outermost atom lies at a depth of 0.0 Å for Al and 0.3 Å for Cu", "note": "The lattice lengths are the unstrained crystal's, and the bare levels the strained film's.", "bare_work_function_eV": 4.65}, "fit": "4 cells of CuAl₂(101) on 1 of SrTa₂O₆(101), with [10-1] along [010], in 94.1 Å² and 228 atoms; the film is strained by +3.1% and −0.6% in the plane and −0.9% along its normal", "values": {"electron_barrier_eV": 0.62, "hole_barrier_eV": 4.18, "work_of_separation_J_per_m2": 0.97, "shortest_distance_across_A": 1.78, "interface_dipole_eV": 2.53}, "standard_errors": {}, "definitions": {"electron_barrier_eV": "The substrate's conduction edge less the Fermi level.", "hole_barrier_eV": "The Fermi level less the substrate's valence edge.", "work_of_separation_J_per_m2": "The energy to part the interface into two relaxed slabs, with the film still strained.", "shortest_distance_across_A": "The shortest distance between an atom of the substrate and one of the film.", "interface_dipole_eV": "How far joining raises the film's levels against the substrate's, from where a common vacuum level puts them."}, "search": ["the learned potential PET-MAD, with D3's dispersion, relaxed 64 placings of 3 pairs of endings, and has a work of separation of 1.07 J/m² for this one", "SrTa₂O₆ ends, before relaxing and in one cell of its face, in Sr, SrO₂ at 0.4 Å, O₃ at 1.2 Å, Ta₂O₅ at 1.6 Å (the cut goes through a plane of Sr₂, and leaves it partly filled, with Sr)", "CuAl₂ ends, before relaxing and in one cell of its face, in Al, Cu at 0.3 Å, Al at 0.7 Å, Al at 1.9 Å"], "other_endings": ["in the same DFT with SrTa₂O₆ ending in another arrangement of the same planes, which ranks 0.05 J/m² behind: electron barrier 0.64 eV, hole barrier 4.16 eV, dipole +2.65 eV and work of separation 0.95 J/m², with a bare ionisation energy of 6.16 eV for SrTa₂O₆ and Al–O nearest across (its joined cell's furthest atom, of Sr, moved 1.27 Å; less sure, for a rearranged joined cell)", "in the same DFT with SrTa₂O₆ ending in O, Sr at 0.4 Å, SrO at 0.7 Å, O₃ at 1.6 Å (the cut goes through a plane of SrO₂, and leaves it partly filled, with O), which ranks 0.06 J/m² behind: electron barrier 0.63 eV, hole barrier 4.18 eV, dipole +1.91 eV and work of separation 1.02 J/m², with a bare ionisation energy of 6.91 eV for SrTa₂O₆ and Al–O nearest across (its joined cell's furthest atom, of O, moved 0.95 Å)"], "bonding": "shortest distance across 1.78 Å (Al–O, the film's atom first); contacts within 1.17 times their covalent radii and 0.7 Å of both atoms' shortest: Al–O 3.2 per nm² at 1.78–1.88 Å, Al–Ta 2.1 per nm² at 3.18–3.23 Å, Al–Sr 6.4 per nm² at 3.20–3.69 Å", "structure": {"cell_A": [[7.622, 0.0, 0.0], [0.0, 12.351, 0.0], [0.0, 0.0, 46.08]], "symbols": "Sr O O Sr O O O O O Ta Ta O O O O Ta Ta O O Ta Ta O O O O Ta Ta O O O O O Sr O O Sr Sr O O Sr O O O O O Ta Ta O O O O Ta Ta O O Ta Ta O O O O Ta Ta O O O O O Sr O O Sr Sr O O Sr O O O O O Ta Ta O O O O Ta Ta O O Ta Ta O O O O Ta Ta O O O O O Sr O O Sr Sr O O Sr O O O O O Ta Ta O O O O Ta Ta O O Ta Ta O O O O Ta Ta O O O O O Sr O O Sr Al Cu Al Al Cu Al Al Cu Al Al Cu Al Al Cu Al Al Cu Al Al Cu Al Al Cu Al Al Cu Al Al Cu Al Al Cu Al Al Cu Al Al Cu Al Al Cu Al Al Cu Al Al Cu Al Al Cu Al Al Cu Al Al Cu Al Al Cu Al Al Cu Al Al Cu Al Al Cu Al Al Cu Al Al Cu Al Al Cu Al Al Cu Al Al Cu Al", "substrate_atoms": 144, "positions_from_the_learned_potential_A": [[5.71, 1.72, 6.77], [4.14, 5.91, 6.81], [7.29, 5.91, 6.81], [5.72, 7.7, 6.99], [5.72, 10.53, 7.28], [7.39, 3.08, 7.69], [4.03, 3.08, 7.69], [0.14, 8.82, 7.97], [3.68, 8.82, 7.97], [7.57, 10.83, 8.07], [3.86, 10.83, 8.07], [1.91, 4.87, 8.34], [4.11, 0.34, 7.96], [7.32, 0.34, 7.96], [1.91, 10.95, 7.83], [7.6, 4.92, 8.26], [3.84, 4.92, 8.26], [1.91, 1.58, 8.96], [5.72, 5.03, 8.97], [0.08, 1.94, 9.41], [3.73, 1.94, 9.41], [5.72, 8.24, 9.58], [3.51, 6.44, 9.73], [0.3, 6.44, 9.73], [5.72, 1.86, 9.56], [0.05, 8.25, 9.84], [3.77, 8.24, 9.84], [7.38, 10.58, 9.87], [4.05, 10.58, 9.87], [0.23, 3.62, 10.21], [3.58, 3.62, 10.21], [1.91, 8.81, 10.19], [1.91, 11.27, 11.08], [3.48, 0.93, 11.05], [0.33, 0.93, 11.05], [1.91, 5.11, 11.33], [5.72, 4.2, 11.37], [4.15, 8.5, 11.78], [7.28, 8.5, 11.78], [5.72, 10.61, 11.83], [5.72, 0.72, 12.55], [7.36, 5.67, 12.69], [4.08, 5.67, 12.69], [0.26, 11.37, 12.93], [3.55, 11.37, 12.93], [7.59, 1.11, 13.0], [3.84, 1.11, 13.0], [1.91, 7.34, 13.0], [4.19, 2.98, 13.16], [7.24, 2.98, 13.16], [1.91, 1.33, 13.33], [7.59, 7.48, 13.38], [3.84, 7.48, 13.38], [1.91, 4.35, 13.85], [5.72, 7.62, 13.96], [0.03, 4.49, 14.42], [3.78, 4.49, 14.42], [5.72, 10.64, 14.47], [3.43, 8.99, 14.64], [0.38, 8.99, 14.64], [5.72, 4.63, 14.8], [0.03, 10.86, 14.8], [3.78, 10.86, 14.8], [7.36, 0.6, 14.87], [4.08, 0.6, 14.87], [0.26, 6.3, 15.11], [3.55, 6.3, 15.11], [1.91, 11.25, 15.25], [1.91, 1.37, 16.01], [3.43, 3.52, 16.03], [0.38, 3.52, 16.03], [1.91, 7.74, 16.39], [5.72, 6.77, 16.41], [4.19, 10.99, 16.77], [7.24, 10.99, 16.77], [5.72, 0.79, 16.79], [5.72, 3.27, 17.55], [7.36, 8.21, 17.69], [4.08, 8.21, 17.69], [0.26, 1.56, 17.93], [3.55, 1.56, 17.93], [7.59, 3.66, 18.0], [3.84, 3.66, 18.0], [1.91, 9.89, 18.0], [4.19, 5.53, 18.16], [7.24, 5.53, 18.16], [1.91, 3.88, 18.33], [7.59, 10.02, 18.37], [3.84, 10.02, 18.37], [1.91, 6.9, 18.84], [5.72, 10.16, 18.95], [0.03, 7.04, 19.42], [3.78, 7.04, 19.42], [5.72, 0.83, 19.47], [3.43, 11.54, 19.64], [0.38, 11.54, 19.64], [5.72, 7.17, 19.79], [0.03, 1.06, 19.8], [3.78, 1.06, 19.8], [7.36, 3.15, 19.87], [4.08, 3.15, 19.87], [0.26, 8.85, 20.11], [3.55, 8.85, 20.11], [1.91, 1.44, 20.25], [1.92, 3.93, 20.97], [3.46, 6.04, 21.03], [0.37, 6.02, 21.02], [1.89, 10.29, 21.42], [5.7, 9.38, 21.4], [4.19, 1.21, 21.75], [7.26, 1.23, 21.79], [5.71, 3.36, 21.69], [5.73, 5.8, 22.57], [7.39, 10.81, 22.84], [4.01, 10.77, 22.69], [0.24, 4.04, 22.95], [3.61, 4.06, 22.93], [7.59, 6.28, 22.95], [3.87, 6.29, 22.97], [1.88, 0.12, 23.19], [4.13, 8.12, 23.15], [7.27, 8.12, 23.11], [1.91, 6.4, 23.23], [7.56, 0.32, 23.39], [3.9, 0.25, 23.37], [1.87, 9.4, 24.01], [5.72, 0.37, 23.91], [7.59, 9.58, 24.5], [3.77, 9.7, 24.5], [5.75, 3.55, 24.86], [3.51, 1.85, 24.51], [0.29, 1.81, 24.67], [5.68, 9.66, 24.69], [0.06, 3.74, 24.79], [3.81, 3.73, 24.77], [7.48, 5.74, 24.81], [4.0, 5.73, 24.84], [0.17, 11.33, 25.48], [3.53, 11.47, 25.11], [1.94, 3.98, 25.34], [1.94, 6.74, 25.78], [3.5, 8.73, 26.15], [0.14, 8.5, 26.07], [2.02, 0.77, 26.06], [5.35, 5.21, 39.31], [3.62, 3.53, 39.1], [5.95, 2.48, 38.71], [7.37, 4.56, 37.58], [2.01, 3.51, 37.22], [4.31, 4.54, 36.83], [5.74, 2.51, 35.73], [0.46, 3.53, 35.36], [2.79, 2.51, 35.02], [4.2, 4.53, 33.88], [6.55, 3.54, 33.53], [5.08, 1.45, 33.18], [2.67, 2.52, 32.07], [5.01, 3.51, 31.73], [7.34, 2.5, 31.31], [4.94, 1.46, 30.24], [3.41, 3.55, 29.9], [5.69, 4.51, 29.59], [7.13, 2.46, 28.31], [1.88, 3.68, 27.86], [4.27, 2.59, 27.78], [5.35, 11.38, 39.31], [3.62, 9.71, 39.1], [5.95, 8.66, 38.71], [7.37, 10.73, 37.58], [2.01, 9.69, 37.22], [4.31, 10.72, 36.83], [5.74, 8.68, 35.73], [0.46, 9.7, 35.36], [2.79, 8.69, 35.02], [4.2, 10.7, 33.88], [6.55, 9.71, 33.53], [5.08, 7.62, 33.18], [2.69, 8.7, 32.03], [5.04, 9.7, 31.66], [7.34, 8.67, 31.34], [4.96, 7.58, 30.32], [3.5, 9.69, 29.81], [5.83, 10.59, 29.33], [7.21, 8.48, 27.8], [1.76, 10.02, 28.12], [4.18, 8.5, 27.75], [1.54, 2.12, 39.31], [7.43, 0.44, 39.1], [2.14, 11.75, 38.71], [3.56, 1.47, 37.58], [5.82, 0.42, 37.22], [0.5, 1.46, 36.83], [1.93, 11.77, 35.73], [4.27, 0.44, 35.36], [6.6, 11.77, 35.02], [0.39, 1.44, 33.88], [2.74, 0.45, 33.53], [1.27, 10.71, 33.18], [6.5, 11.78, 31.98], [1.19, 0.46, 31.67], [3.57, 11.77, 31.42], [1.15, 10.72, 30.32], [7.31, 0.39, 29.73], [1.89, 1.65, 29.49], [3.44, 11.91, 28.7], [5.61, 0.5, 28.0], [7.38, 11.25, 27.28], [1.54, 8.3, 39.31], [7.43, 6.62, 39.1], [2.14, 5.57, 38.71], [3.56, 7.65, 37.58], [5.82, 6.6, 37.22], [0.5, 7.63, 36.83], [1.93, 5.6, 35.73], [4.27, 6.62, 35.36], [6.6, 5.6, 35.02], [0.39, 7.62, 33.88], [2.74, 6.63, 33.53], [1.27, 4.54, 33.18], [6.51, 5.61, 32.05], [1.19, 6.63, 31.66], [3.5, 5.56, 31.41], [1.12, 4.55, 30.18], [7.28, 6.63, 29.78], [1.8, 7.88, 29.45], [3.36, 5.71, 28.65], [5.58, 6.58, 28.09], [7.43, 5.04, 27.75]], "relaxed_positions_A": [[5.71, 1.72, 6.77], [4.14, 5.91, 6.81], [7.29, 5.91, 6.81], [5.72, 7.7, 6.99], [5.72, 10.53, 7.28], [7.39, 3.08, 7.69], [4.03, 3.08, 7.69], [0.14, 8.82, 7.97], [3.68, 8.82, 7.97], [7.57, 10.83, 8.07], [3.86, 10.83, 8.07], [1.91, 4.87, 8.34], [4.11, 0.34, 7.96], [7.32, 0.34, 7.96], [1.91, 10.95, 7.83], [7.6, 4.92, 8.26], [3.84, 4.92, 8.26], [1.91, 1.58, 8.96], [5.72, 5.03, 8.97], [0.08, 1.94, 9.41], [3.73, 1.94, 9.41], [5.72, 8.24, 9.58], [3.51, 6.44, 9.73], [0.3, 6.44, 9.73], [5.72, 1.86, 9.56], [0.05, 8.25, 9.84], [3.77, 8.24, 9.84], [7.38, 10.58, 9.87], [4.05, 10.58, 9.87], [0.23, 3.62, 10.21], [3.58, 3.62, 10.21], [1.91, 8.81, 10.19], [1.91, 11.27, 11.08], [3.48, 0.93, 11.05], [0.33, 0.93, 11.05], [1.91, 5.11, 11.33], [5.72, 4.2, 11.37], [4.15, 8.5, 11.78], [7.28, 8.5, 11.78], [5.72, 10.61, 11.83], [5.72, 0.72, 12.55], [7.36, 5.67, 12.69], [4.08, 5.67, 12.69], [0.26, 11.37, 12.93], [3.55, 11.37, 12.93], [7.59, 1.11, 13.0], [3.84, 1.11, 13.0], [1.91, 7.34, 13.0], [4.19, 2.98, 13.16], [7.24, 2.98, 13.16], [1.91, 1.33, 13.33], [7.59, 7.48, 13.38], [3.84, 7.48, 13.38], [1.91, 4.35, 13.85], [5.72, 7.62, 13.96], [0.03, 4.49, 14.42], [3.78, 4.49, 14.42], [5.72, 10.64, 14.47], [3.43, 8.99, 14.64], [0.38, 8.99, 14.64], [5.72, 4.63, 14.8], [0.03, 10.86, 14.8], [3.78, 10.86, 14.8], [7.36, 0.6, 14.87], [4.08, 0.6, 14.87], [0.26, 6.3, 15.11], [3.55, 6.3, 15.11], [1.91, 11.25, 15.25], [1.91, 1.37, 16.01], [3.43, 3.52, 16.03], [0.38, 3.52, 16.03], [1.91, 7.74, 16.39], [5.72, 6.77, 16.41], [4.19, 10.99, 16.77], [7.24, 10.99, 16.77], [5.72, 0.79, 16.79], [5.72, 3.27, 17.55], [7.36, 8.21, 17.69], [4.08, 8.21, 17.69], [0.26, 1.56, 17.93], [3.55, 1.56, 17.93], [7.59, 3.66, 18.0], [3.84, 3.66, 18.0], [1.91, 9.89, 18.0], [4.19, 5.53, 18.16], [7.24, 5.53, 18.16], [1.91, 3.88, 18.33], [7.59, 10.02, 18.37], [3.84, 10.02, 18.37], [1.91, 6.9, 18.84], [5.72, 10.16, 18.95], [0.03, 7.04, 19.42], [3.78, 7.04, 19.42], [5.72, 0.83, 19.47], [3.43, 11.54, 19.64], [0.38, 11.54, 19.64], [5.72, 7.17, 19.79], [0.03, 1.06, 19.8], [3.78, 1.06, 19.8], [7.36, 3.15, 19.87], [4.08, 3.15, 19.87], [0.26, 8.85, 20.11], [3.55, 8.85, 20.11], [1.91, 1.44, 20.25], [1.92, 3.91, 21.02], [3.45, 6.05, 21.02], [0.38, 6.02, 20.99], [1.89, 10.27, 21.45], [5.7, 9.37, 21.43], [4.18, 1.2, 21.74], [7.26, 1.2, 21.78], [5.71, 3.34, 21.75], [5.72, 5.82, 22.52], [7.38, 10.8, 22.8], [4.03, 10.77, 22.69], [0.22, 4.07, 22.94], [3.61, 4.08, 22.92], [7.59, 6.26, 22.94], [3.86, 6.27, 22.97], [1.88, 0.11, 23.12], [4.13, 8.11, 23.16], [7.27, 8.11, 23.1], [1.91, 6.41, 23.22], [7.57, 0.29, 23.4], [3.89, 0.25, 23.38], [1.88, 9.4, 23.99], [5.71, 0.42, 23.89], [7.59, 9.56, 24.48], [3.77, 9.69, 24.5], [5.73, 3.51, 24.76], [3.46, 1.86, 24.48], [0.33, 1.82, 24.65], [5.68, 9.67, 24.7], [0.03, 3.73, 24.8], [3.79, 3.72, 24.79], [7.46, 5.75, 24.78], [4.0, 5.72, 24.84], [0.2, 11.35, 25.39], [3.52, 11.47, 25.09], [1.92, 4.01, 25.3], [1.92, 6.72, 25.81], [3.5, 8.74, 26.16], [0.17, 8.53, 26.06], [2.02, 0.77, 26.11], [5.29, 5.21, 39.32], [3.55, 3.53, 39.12], [5.88, 2.48, 38.72], [7.3, 4.56, 37.59], [1.94, 3.51, 37.23], [4.24, 4.54, 36.84], [5.67, 2.51, 35.74], [0.39, 3.53, 35.37], [2.72, 2.51, 35.04], [4.13, 4.53, 33.9], [6.48, 3.54, 33.54], [5.01, 1.45, 33.19], [2.62, 2.55, 32.06], [5.0, 3.53, 31.73], [7.32, 2.5, 31.33], [4.96, 1.44, 30.22], [3.44, 3.53, 29.91], [5.74, 4.47, 29.58], [7.2, 2.42, 28.33], [1.94, 3.62, 27.91], [4.36, 2.61, 27.77], [5.29, 11.39, 39.32], [3.55, 9.71, 39.12], [5.88, 8.66, 38.72], [7.3, 10.74, 37.59], [1.94, 9.69, 37.23], [4.24, 10.72, 36.84], [5.67, 8.69, 35.74], [0.39, 9.7, 35.37], [2.72, 8.69, 35.04], [4.13, 10.71, 33.9], [6.48, 9.71, 33.54], [5.01, 7.63, 33.19], [2.64, 8.73, 32.01], [5.02, 9.71, 31.66], [7.32, 8.68, 31.3], [4.97, 7.55, 30.3], [3.5, 9.69, 29.79], [5.85, 10.61, 29.36], [7.23, 8.51, 27.82], [1.77, 10.04, 28.09], [4.25, 8.5, 27.75], [1.47, 2.12, 39.32], [7.36, 0.44, 39.12], [2.07, 11.75, 38.72], [3.49, 1.47, 37.59], [5.75, 0.42, 37.23], [0.43, 1.46, 36.84], [1.86, 11.77, 35.74], [4.21, 0.44, 35.37], [6.53, 11.77, 35.04], [0.32, 1.44, 33.9], [2.67, 0.45, 33.54], [1.2, 10.71, 33.19], [6.46, 11.81, 32.0], [1.18, 0.47, 31.69], [3.54, 11.78, 31.4], [1.14, 10.73, 30.3], [7.32, 0.4, 29.79], [1.96, 1.58, 29.5], [3.52, 11.9, 28.66], [5.68, 0.48, 28.0], [7.37, 11.26, 27.22], [1.47, 8.3, 39.32], [7.36, 6.62, 39.12], [2.07, 5.57, 38.72], [3.49, 7.65, 37.59], [5.75, 6.6, 37.23], [0.43, 7.63, 36.84], [1.86, 5.6, 35.74], [4.21, 6.62, 35.37], [6.53, 5.6, 35.04], [0.32, 7.62, 33.9], [2.67, 6.63, 33.54], [1.2, 4.54, 33.19], [6.47, 5.63, 32.02], [1.18, 6.64, 31.65], [3.49, 5.59, 31.4], [1.13, 4.53, 30.15], [7.31, 6.62, 29.76], [1.86, 7.82, 29.44], [3.42, 5.67, 28.61], [5.63, 6.56, 28.06], [7.45, 4.96, 27.71]], "largest_force_eV_per_A": 0.041}, "notes_on_the_results": {"warnings": ["SrTa₂O₆'s bare levels, and so the dipole, are those of its partly filled plane, and may be far from a real surface's. So may the line-up, where the crystals hardly bond."]}, "run_times": ["structure search with the learned potential PET-MAD and D3 (228 atoms): 1,041 s on 16 vCPUs (AMD EPYC).", "r²SCAN+rVV10 potentials and edges of a bulk crystal in our DFT code (36 atoms): 10 s on 16 vCPUs (AMD EPYC).", "HSE06 band edges of a bulk crystal in our DFT code (36 atoms): 20 s on 60 vCPUs (AMD EPYC).", "r²SCAN+rVV10 relaxation of a slab in our DFT code, 7 runs (84 to 228 atoms): 95 to 884 s each on 16 vCPUs (AMD EPYC, Intel Xeon).", "r²SCAN+rVV10 single point of a slab in our DFT code, 3 runs (228 atoms): 349 to 514 s each on 60 vCPUs (AMD EPYC, Intel Xeon).", "r²SCAN+rVV10 single point of a slab in our DFT code, 4 runs (84 to 144 atoms): 93 to 255 s each on 16 vCPUs (AMD EPYC, Intel Xeon)."]}